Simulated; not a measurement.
{"material": "I4/mmm MoSi₂(110) on I4/mmm Sr₂ZnN₂(001)", "family": "metals on semiconductors and insulators", "design": {"substrate": "Sr2ZnN2", "film": "MoSi2", "fit": 1}, "method": "One abrupt interface between two stoichiometric slabs in vacuum, at 0 K, with the film strained to the substrate. Indices are on the axes of each space group's standard setting. Each crystal was relaxed beforehand in r²SCAN+rVV10 in VASP. The learned potential PET-MAD ranked its faces and endings, and with D3 chose the arrangement, and but for magnetic metals and some other magnets set the film's thinning and inner displacements and each slab's far face, which DFT holds as they are. r²SCAN+rVV10 in our DFT code (PAW, 480 eV, dipole correction) relaxed up to 6 Å on each side of the interface, and the same atoms of each slab alone, for up to three pairs of endings. The values are those of the pair with the highest work of separation less the cost of its two cuts, which is the potential's less what the bare slabs gain in DFT. Band edges are those of the unstrained bulk crystals in HSE06, plus any spin–orbit shift from r²SCAN in VASP, lined up by the atoms' potentials in each slab's middle, and followed to the interface along any field there.", "check_against_measurements": {"summary": "The barriers were compared with published measurements on 249 pairs, whatever face was measured and with a pair's two barriers related by its measured gap, and were 0.45 eV off for electrons and 0.53 for holes (root mean square), with the largest misses on wide gaps. Their differences between two substrates under one metal beat predicting none, though for electrons only narrowly without the gaps of over 5 eV, but those between two metals on one substrate didn't: they were 0.44 eV off against 0.38, though 70% of those measured at 0.2 eV or more had the right sign. The works were compared with those of 62 pairs, mostly from liquid drops on ceramics or glass and then raised by 28% (the median by which the solid metals' calculated surface energies exceed their liquids' measured surface tensions), and were 0.76 J/m² too high on average, most of all on nitrides, SiC and diamond, and their differences were worse than predicting none (1.04 against 0.54 J/m²). The dipole is unchecked. Where two metals' barriers were calculated to differ by 0.65 eV or more, the measured difference was typically a third of that, so a ranking of metals is the calculation's, and may not hold in real contacts. The 25 electron barriers that were calculated at 0.6 eV or less, with 1.5 eV or more for holes, were 0.5 eV too low on average. About a fifth of the library was added after this comparison: most of its magnets, ordered alloys and semimetals, every crystal of over 24 atoms, and those with Pr, Nd or a noble gas. Eleven electron barriers with those metals, seven of them Cr's, were then 0.77 eV off, or 0.43 without Cr on BN, which was 2.2 eV too low. Three more were stopped unfinished.", "properties": {"electron barrier": {"bar": "missed, with an error in a change of substrate of 0.63 eV, against a bar of 0.40 and 1.31 for predicting no change", "least_change_taken_as_resolved": "0.65 eV"}, "hole barrier": {"bar": "missed, with an error in a change of substrate of 0.80 eV, against a bar of 0.40 and 1.71 for predicting no change", "least_change_taken_as_resolved": "0.8 eV"}}, "failed": {"a barrier's change between two metals on one substrate": "an error of 0.44 eV, against a bar of 0.40 and 0.38 for predicting no change", "work of separation": "an error in a change of 1.04 J/m², against a bar of 0.45 and 0.54 for predicting no change"}}, "known_limit": "Against measurements of liquid metals on crystals with a gap, this method's works of separation did worse than predicting no change. They are those of ideal, clean faces, and can be many times the measured ones, above all on diamond, SiC and nitrides. Our DFT code often warns that a k-mesh, which is shifted off Γ, lacks the crystal's symmetry. For 107 bulk crystals with that warning, the HSE06 gaps were within 0.1 eV of VASP's. Its effect on the slabs is untested.", "warnings": ["Nothing tests how far the two crystals would react in time, or whether this interface could be grown. Other faces, endings or oxygen contents can give very different values."], "caution": "Some of these results are doubtful; see the notes after them.", "substrate": {"formula": "Sr2ZnN2", "space_group": "I4/mmm", "lattice_lengths_A": [3.841, 3.841, 12.784], "face": "(001)", "cells_in_the_ending": 1, "outer_planes_before_relaxing": "SrN, Zn at 2.0 Å", "on_the_relaxed_bare_face": "each element's outermost atom lies at a depth of 0.0 Å for Sr, 0.2 Å for N and 2.1 Å for Zn", "hse06_gap_eV": 1.62, "r2scan_rvv10_gap_without_spin_orbit_coupling_eV": 1.08, "spin_orbit_coupling_included": true, "bare_ionisation_energy_eV": 2.22, "bare_electron_affinity_eV": 0.6}, "film": {"formula": "MoSi2", "space_group": "I4/mmm", "lattice_lengths_A": [3.198, 3.198, 7.817], "face": "(110)", "cells_in_the_ending": 1, "outer_planes_before_relaxing": "MoSi₂, MoSi₂ at 2.3 Å", "on_the_relaxed_bare_face": "each element's outermost atom lies at a depth of 0.0 Å for Si and 0.1 Å for Mo", "note": "The lattice lengths are the unstrained crystal's, and the bare levels the strained film's.", "bare_work_function_eV": 4.17}, "fit": "5 cells of MoSi₂(110) on 6 of Sr₂ZnN₂(001), with [001] along [010], in 88.5 Å² and 210 atoms; the film is strained by +1.9% and −1.7% in the plane and +0.2% along its normal", "values": {"electron_barrier_eV": 0.74, "hole_barrier_eV": 0.88, "work_of_separation_J_per_m2": 1.07, "shortest_distance_across_A": 1.92, "interface_dipole_eV": 2.83}, "standard_errors": {}, "definitions": {"electron_barrier_eV": "The substrate's conduction edge less the Fermi level.", "hole_barrier_eV": "The Fermi level less the substrate's valence edge.", "work_of_separation_J_per_m2": "The energy to part the interface into two relaxed slabs, with the film still strained.", "shortest_distance_across_A": "The shortest distance between an atom of the substrate and one of the film.", "interface_dipole_eV": "How far joining raises the film's levels against the substrate's, from where a common vacuum level puts them."}, "search": ["the learned potential PET-MAD, with D3's dispersion, relaxed 32 placings, and has a work of separation of 1.26 J/m² for this one", "Sr₂ZnN₂ ends, before relaxing and in one cell of its face, in SrN, Zn at 2.0 Å", "MoSi₂ ends, before relaxing and in one cell of its face, in MoSi₂, MoSi₂ at 2.3 Å"], "other_endings": [], "bonding": "shortest distance across 1.92 Å (Mo–N, the film's atom first); contacts within 1.17 times their covalent radii and 0.7 Å of both atoms' shortest: Mo–N 2.3 per nm² at 1.92 Å, Si–Sr 15.8 per nm² at 2.98–3.54 Å, Mo–Sr 6.8 per nm² at 3.35–3.53 Å", "structure": {"cell_A": [[-7.682, 0.0, 0.0], [-3.841, -11.524, 0.0], [0.0, 0.0, 50.4]], "symbols": "Sr N Zn N Sr Sr N Zn N Sr Sr N Zn N Sr Sr N Zn N Sr Sr N Zn N Sr Sr N Zn N Sr Sr N Zn N Sr Sr N Zn N Sr Sr N Zn N Sr Sr N Zn N Sr Sr N Zn N Sr Sr N Zn N Sr Sr N Zn N Sr Sr N Zn N Sr Sr N Zn N Sr Sr N Zn N Sr Sr N Zn N Sr Sr N Zn N Sr Sr N Zn N Sr Sr N Zn N Sr Sr N Zn N Sr Sr N Zn N Sr Sr N Zn N Sr Sr N Zn N Sr Mo Si Si Mo Si Si Mo Si Si Mo Si Si Mo Si Si Mo Si Si Mo Si Si Mo Si Si Mo Si Si Mo Si Si Mo Si Si Mo Si Si Mo Si Si Mo Si Si Mo Si Si Mo Si Si Mo Si Si Mo Si Si Mo Si Si Mo Si Si Mo Si Si Mo Si Si Mo Si Si Mo Si Si Mo Si Si Mo Si Si Mo Si Si Mo Si Si Mo Si Si Mo Si Si", "substrate_atoms": 120, "positions_from_the_learned_potential_A": [[-3.84, -3.84, 6.53], [-5.76, -5.76, 6.82], [-5.76, -5.76, 8.64], [-5.76, -5.76, 10.47], [-3.85, -3.84, 10.65], [-5.76, -5.76, 12.99], [-3.84, -3.84, 13.19], [-3.84, -3.84, 15.02], [-3.84, -3.84, 16.84], [-5.76, -5.76, 17.04], [-3.84, -3.84, 19.39], [-5.76, -5.76, 19.58], [-5.76, -5.76, 21.41], [-5.76, -5.76, 23.24], [-3.84, -3.84, 23.43], [-5.76, -5.76, 25.77], [-3.84, -3.84, 25.88], [-7.67, -7.65, 28.27], [-7.67, -7.53, 30.22], [-5.66, -5.65, 29.8], [-7.68, -11.52, 6.53], [-5.76, -1.92, 6.82], [-5.76, -1.92, 8.64], [-5.76, -1.92, 10.47], [-3.85, -0.0, 10.65], [-5.76, -1.92, 12.99], [-3.84, -0.0, 13.19], [-3.84, -0.0, 15.02], [-3.84, -0.0, 16.84], [-5.76, -1.92, 17.04], [-3.84, -0.0, 19.39], [-5.76, -1.92, 19.58], [-5.76, -1.92, 21.41], [-5.76, -1.92, 23.24], [-3.84, -0.0, 23.43], [-5.76, -1.92, 25.78], [-3.84, -0.01, 26.46], [-7.68, -3.85, 27.68], [-7.68, -3.88, 29.48], [-5.85, -2.05, 29.81], [-7.68, -3.84, 6.53], [-9.6, -5.76, 6.82], [-9.6, -5.76, 8.64], [-1.92, -5.76, 10.47], [-7.69, -3.84, 10.65], [-1.92, -5.76, 12.99], [-7.68, -3.84, 13.19], [-7.68, -3.84, 15.02], [-7.68, -3.84, 16.84], [-1.92, -5.76, 17.04], [-7.68, -3.84, 19.39], [-1.92, -5.76, 19.58], [-1.92, -5.76, 21.41], [-1.92, -5.76, 23.24], [-7.68, -3.84, 23.43], [-1.93, -5.75, 25.78], [-7.68, -3.83, 25.88], [-3.84, -7.68, 27.64], [-3.84, -7.7, 29.43], [-2.02, -5.67, 29.8], [-11.52, -11.52, 6.53], [-1.92, -1.92, 6.82], [-1.92, -1.92, 8.64], [-1.92, -1.92, 10.47], [-0.0, -0.0, 10.65], [-1.92, -1.92, 12.99], [-0.0, -0.0, 13.19], [-0.0, -0.0, 15.02], [-0.0, -0.0, 16.84], [-1.92, -1.92, 17.04], [-0.0, -0.0, 19.39], [-1.92, -1.92, 19.58], [-1.92, -1.92, 21.41], [-1.92, -1.92, 23.24], [-0.0, -0.0, 23.43], [-1.91, -1.93, 25.78], [-3.84, -11.5, 25.84], [-3.84, -3.84, 27.69], [-3.84, -3.82, 29.49], [-1.81, -2.05, 29.81], [-3.84, -7.68, 6.53], [-5.76, -9.6, 6.82], [-5.76, -9.6, 8.64], [-5.76, -9.6, 10.47], [-3.85, -7.68, 10.65], [-5.76, -9.6, 12.99], [-3.84, -7.68, 13.19], [-3.84, -7.68, 15.02], [-3.84, -7.68, 16.84], [-5.76, -9.6, 17.04], [-3.84, -7.68, 19.39], [-5.76, -9.6, 19.58], [-5.76, -9.6, 21.41], [-5.76, -9.6, 23.24], [-3.84, -7.68, 23.43], [-5.76, -9.6, 25.85], [-3.85, -7.7, 25.84], [-3.83, -0.03, 28.27], [-3.83, -0.14, 30.22], [-5.56, -9.61, 29.92], [-7.68, -7.68, 6.53], [-9.6, -9.6, 6.82], [-9.6, -9.6, 8.64], [-9.6, -9.6, 10.47], [-7.69, -7.68, 10.65], [-9.6, -9.6, 12.99], [-7.68, -7.68, 13.19], [-7.68, -7.68, 15.02], [-7.68, -7.68, 16.84], [-9.6, -9.6, 17.04], [-7.68, -7.68, 19.39], [-9.6, -9.6, 19.58], [-9.6, -9.6, 21.41], [-9.6, -9.6, 23.24], [-7.68, -7.68, 23.43], [-9.6, -9.6, 25.85], [-7.69, -7.67, 26.46], [-0.0, -0.01, 27.64], [-0.01, -0.0, 29.43], [-9.79, -9.62, 29.92], [-7.67, -4.98, 43.78], [-2.58, -4.98, 43.86], [-5.07, -4.98, 43.87], [-7.67, -7.29, 41.59], [-6.4, -4.98, 41.63], [-8.94, -4.98, 41.63], [-7.67, -4.98, 39.36], [-2.55, -4.98, 39.36], [-5.1, -4.98, 39.36], [-7.67, -7.29, 37.1], [-6.4, -4.98, 37.12], [-8.94, -4.98, 37.12], [-7.67, -5.02, 34.86], [-2.56, -4.99, 34.86], [-5.09, -4.99, 34.86], [-7.67, -7.37, 32.17], [-6.41, -4.95, 32.68], [-8.93, -4.95, 32.67], [-3.83, -2.67, 43.78], [-6.42, -2.67, 43.86], [-1.23, -2.67, 43.87], [-3.83, -4.98, 41.59], [-2.55, -2.67, 41.63], [-5.1, -2.67, 41.63], [-3.83, -2.68, 39.36], [-6.4, -2.68, 39.36], [-1.26, -2.67, 39.36], [-3.83, -4.97, 37.1], [-2.56, -2.67, 37.13], [-5.1, -2.67, 37.13], [-3.83, -2.64, 34.87], [-6.4, -2.67, 34.87], [-1.25, -2.67, 34.87], [-3.83, -4.95, 32.7], [-2.56, -2.68, 32.69], [-5.09, -2.68, 32.69], [-7.67, -0.37, 43.78], [-2.58, -0.37, 43.86], [-5.07, -0.37, 43.87], [-7.67, -2.68, 41.59], [-6.4, -0.37, 41.63], [-1.26, -0.37, 41.63], [-7.67, -0.37, 39.36], [-2.55, -0.37, 39.36], [-5.1, -0.37, 39.36], [-7.67, -2.69, 37.1], [-6.4, -0.37, 37.12], [-1.26, -0.37, 37.12], [-7.67, -0.38, 34.86], [-2.56, -0.37, 34.82], [-5.1, -0.38, 34.83], [-7.67, -2.69, 32.72], [-6.45, -0.35, 32.58], [-1.2, -0.35, 32.57], [-7.67, -9.59, 43.78], [-10.26, -9.59, 43.86], [-5.07, -9.58, 43.87], [-3.83, -0.37, 41.59], [-6.4, -9.59, 41.63], [-8.94, -9.59, 41.63], [-7.67, -9.59, 39.36], [-10.24, -9.59, 39.36], [-5.1, -9.59, 39.36], [-3.83, -0.36, 37.1], [-6.4, -9.59, 37.14], [-8.94, -9.59, 37.14], [-7.67, -9.59, 34.87], [-10.24, -9.59, 34.91], [-5.09, -9.59, 34.91], [-3.83, -0.29, 32.17], [-6.37, -9.59, 32.76], [-8.96, -9.59, 32.75], [-3.83, -7.28, 43.78], [-6.42, -7.28, 43.86], [-8.92, -7.28, 43.87], [-3.83, -9.59, 41.59], [-2.55, -7.28, 41.63], [-5.1, -7.28, 41.63], [-3.83, -7.28, 39.36], [-6.4, -7.29, 39.36], [-8.94, -7.28, 39.36], [-3.83, -9.59, 37.12], [-2.56, -7.28, 37.11], [-5.1, -7.28, 37.11], [-3.83, -7.27, 34.86], [-6.4, -7.28, 34.82], [-8.94, -7.28, 34.82], [-3.83, -9.59, 32.79], [-2.6, -7.3, 32.58], [-5.04, -7.3, 32.57]], "relaxed_positions_A": [[-3.84, -3.84, 6.53], [-5.76, -5.76, 6.82], [-5.76, -5.76, 8.64], [-5.76, -5.76, 10.47], [-3.85, -3.84, 10.65], [-5.76, -5.76, 12.99], [-3.84, -3.84, 13.19], [-3.84, -3.84, 15.02], [-3.84, -3.84, 16.84], [-5.76, -5.76, 17.04], [-3.84, -3.84, 19.39], [-5.76, -5.76, 19.58], [-5.76, -5.76, 21.41], [-5.76, -5.76, 23.24], [-3.84, -3.84, 23.43], [-5.75, -5.75, 25.78], [-3.84, -3.85, 25.86], [-7.68, -7.71, 28.26], [-7.68, -7.54, 30.25], [-5.66, -5.64, 29.82], [-7.68, -11.52, 6.53], [-5.76, -1.92, 6.82], [-5.76, -1.92, 8.64], [-5.76, -1.92, 10.47], [-3.85, -0.0, 10.65], [-5.76, -1.92, 12.99], [-3.84, 0.0, 13.19], [-3.84, 0.0, 15.02], [-3.84, 0.0, 16.84], [-5.76, -1.92, 17.04], [-3.84, 0.0, 19.39], [-5.76, -1.92, 19.58], [-5.76, -1.92, 21.41], [-5.76, -1.92, 23.24], [-3.84, 0.0, 23.43], [-5.77, -1.93, 25.78], [-3.84, -0.02, 26.44], [-7.68, -3.85, 27.66], [-7.67, -3.89, 29.45], [-5.85, -2.04, 29.83], [-7.68, -3.84, 6.53], [-9.6, -5.76, 6.82], [-9.6, -5.76, 8.64], [-1.92, -5.76, 10.47], [-7.69, -3.84, 10.65], [-1.92, -5.76, 12.99], [-7.68, -3.84, 13.19], [-7.68, -3.84, 15.02], [-7.68, -3.84, 16.84], [-1.92, -5.76, 17.04], [-7.68, -3.84, 19.39], [-1.92, -5.76, 19.58], [-1.92, -5.76, 21.41], [-1.92, -5.76, 23.24], [-7.68, -3.84, 23.43], [-1.93, -5.75, 25.78], [-7.68, -3.84, 25.85], [-3.84, -7.66, 27.63], [-3.83, -7.68, 29.41], [-2.02, -5.65, 29.82], [-11.52, -11.52, 6.53], [-1.92, -1.92, 6.82], [-1.92, -1.92, 8.64], [-1.92, -1.92, 10.47], [-0.0, -0.0, 10.65], [-1.92, -1.92, 12.99], [0.0, 0.0, 13.19], [0.0, 0.0, 15.02], [0.0, 0.0, 16.84], [-1.92, -1.92, 17.04], [0.0, 0.0, 19.39], [-1.92, -1.92, 19.58], [-1.92, -1.92, 21.41], [-1.92, -1.92, 23.24], [0.0, 0.0, 23.43], [-1.91, -1.93, 25.78], [-3.84, -11.5, 25.83], [-3.84, -3.83, 27.67], [-3.84, -3.8, 29.46], [-1.81, -2.04, 29.82], [-3.84, -7.68, 6.53], [-5.76, -9.6, 6.82], [-5.76, -9.6, 8.64], [-5.76, -9.6, 10.47], [-3.85, -7.68, 10.65], [-5.76, -9.6, 12.99], [-3.84, -7.68, 13.19], [-3.84, -7.68, 15.02], [-3.84, -7.68, 16.84], [-5.76, -9.6, 17.04], [-3.84, -7.68, 19.39], [-5.76, -9.6, 19.58], [-5.76, -9.6, 21.41], [-5.76, -9.6, 23.24], [-3.84, -7.68, 23.43], [-5.75, -9.6, 25.86], [-3.84, -7.7, 25.83], [-3.84, 0.03, 28.26], [-3.83, -0.14, 30.25], [-5.51, -9.6, 29.95], [-7.68, -7.68, 6.53], [-9.6, -9.6, 6.82], [-9.6, -9.6, 8.64], [-9.6, -9.6, 10.47], [-7.69, -7.68, 10.65], [-9.6, -9.6, 12.99], [-7.68, -7.68, 13.19], [-7.68, -7.68, 15.02], [-7.68, -7.68, 16.84], [-9.6, -9.6, 17.04], [-7.68, -7.68, 19.39], [-9.6, -9.6, 19.58], [-9.6, -9.6, 21.41], [-9.6, -9.6, 23.24], [-7.68, -7.68, 23.43], [-9.62, -9.6, 25.86], [-7.68, -7.67, 26.43], [0.0, -0.02, 27.64], [0.01, -0.01, 29.41], [-9.84, -9.6, 29.95], [-7.67, -4.98, 43.88], [-2.58, -4.98, 43.95], [-5.08, -4.98, 43.96], [-7.67, -7.29, 41.68], [-6.4, -4.98, 41.72], [-8.94, -4.98, 41.72], [-7.67, -4.98, 39.45], [-2.56, -4.98, 39.45], [-5.1, -4.98, 39.46], [-7.67, -7.29, 37.18], [-6.4, -4.98, 37.2], [-8.94, -4.98, 37.2], [-7.67, -5.01, 34.95], [-2.56, -4.99, 34.92], [-5.1, -4.99, 34.92], [-7.68, -7.42, 32.16], [-6.43, -4.93, 32.7], [-8.91, -4.93, 32.7], [-3.83, -2.67, 43.88], [-6.42, -2.67, 43.95], [-1.24, -2.67, 43.96], [-3.83, -4.98, 41.68], [-2.56, -2.67, 41.72], [-5.1, -2.67, 41.72], [-3.83, -2.68, 39.45], [-6.4, -2.68, 39.45], [-1.26, -2.67, 39.46], [-3.83, -4.97, 37.18], [-2.56, -2.67, 37.2], [-5.1, -2.67, 37.2], [-3.83, -2.65, 34.95], [-6.4, -2.67, 34.92], [-1.26, -2.67, 34.92], [-3.83, -5.0, 32.78], [-2.59, -2.72, 32.71], [-5.07, -2.72, 32.71], [-7.67, -0.37, 43.88], [-2.58, -0.37, 43.95], [-5.08, -0.37, 43.96], [-7.67, -2.68, 41.68], [-6.4, -0.37, 41.72], [-1.26, -0.37, 41.72], [-7.67, -0.37, 39.45], [-2.56, -0.37, 39.45], [-5.1, -0.37, 39.46], [-7.67, -2.68, 37.18], [-6.4, -0.37, 37.19], [-1.26, -0.37, 37.19], [-7.67, -0.38, 34.92], [-2.56, -0.38, 34.89], [-5.09, -0.38, 34.89], [-7.67, -2.66, 32.78], [-6.46, -0.34, 32.61], [-1.19, -0.35, 32.61], [-7.67, -9.59, 43.88], [-10.27, -9.59, 43.95], [-5.08, -9.59, 43.96], [-3.83, -0.37, 41.68], [-6.4, -9.59, 41.72], [-8.94, -9.59, 41.72], [-7.67, -9.59, 39.45], [-10.24, -9.59, 39.45], [-5.1, -9.59, 39.46], [-3.83, -0.36, 37.18], [-6.4, -9.59, 37.22], [-8.94, -9.59, 37.22], [-7.67, -9.59, 34.96], [-10.25, -9.59, 34.96], [-5.09, -9.59, 34.96], [-3.82, -0.25, 32.16], [-6.4, -9.6, 32.8], [-8.95, -9.59, 32.81], [-3.83, -7.28, 43.88], [-6.42, -7.28, 43.95], [-8.92, -7.28, 43.96], [-3.83, -9.59, 41.68], [-2.56, -7.28, 41.72], [-5.1, -7.28, 41.72], [-3.83, -7.29, 39.45], [-6.4, -7.29, 39.45], [-8.94, -7.28, 39.46], [-3.83, -9.59, 37.2], [-2.56, -7.28, 37.19], [-5.1, -7.28, 37.19], [-3.83, -7.28, 34.92], [-6.41, -7.28, 34.89], [-8.94, -7.28, 34.89], [-3.83, -9.59, 32.85], [-2.62, -7.31, 32.61], [-5.04, -7.32, 32.61]], "largest_force_eV_per_A": 0.061}, "notes_on_the_results": {"warnings": ["The slab of Sr₂ZnN₂ carries a field, by which its levels are put 0.20 eV lower at the interface than in its middle. The values are less sure for that.", "Alone, the slab of Sr₂ZnN₂ has states deep in its gap, as a face that isn't fully reconstructed does. Its bare levels, the dipole and the work may therefore be far from a real surface's, and so may the line-up where the crystals hardly bond."]}, "run_times": ["structure search with the learned potential PET-MAD and D3 (210 atoms): 245 s on 16 vCPUs (Intel Xeon).", "r²SCAN+rVV10 potentials and edges of a bulk crystal in our DFT code (5 atoms): 4 s on 16 vCPUs (AMD EPYC).", "HSE06 band edges of a bulk crystal in our DFT code (5 atoms): 6 s on 16 vCPUs (AMD EPYC).", "r²SCAN+rVV10 relaxation of a slab in our DFT code (210 atoms): 2,223 s on 16 vCPUs (AMD EPYC).", "r²SCAN+rVV10 single point of a slab in our DFT code (210 atoms): 1,281 s on 60 vCPUs (AMD EPYC).", "r²SCAN+rVV10 relaxation of a slab in our DFT code, 2 runs (90 to 120 atoms): 54 to 100 s each on 16 vCPUs (AMD EPYC).", "r²SCAN+rVV10 single point of a slab in our DFT code, 2 runs (90 to 120 atoms): 96 to 864 s each on 16 vCPUs (AMD EPYC, Intel Xeon)."]}